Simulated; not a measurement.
{"property": "segregation of a dopant, solute or vacancy to a planar fault", "host": "AlSb", "host_structure": "zinc-blende", "fault": "intrinsic stacking fault on (1 1 1)", "guest": "Ca on a site of Al, at a charge of −1", "series": ["Guests on sites of Al at the intrinsic stacking fault on (1 1 1) in zinc-blende AlSb"], "definition": "A segregation energy is that of the cell with the guest at a site, less that with it at the reference, 13.8 Å from the fault's middle. A negative one means that the fault binds the guest. The cell has a uniform background of opposite charge, and no free carriers. The record is for this charge alone, which needn't be the stable one. The fault is polar: in r²SCAN an electron's potential energy steps by +0.005 eV across it, as the height rises towards the cation face. So a negative guest lies 0.005 eV higher anywhere above the fault, until free carriers screen the step. Its energies are shifted to count from the crystal on the other side, with the repeated cell's own field taken out. Every method takes r²SCAN's step, so they agree more than they otherwise would. ", "method": "r²SCAN in VASP 6.6.1, with plane waves and PAW, in a fixed periodic cell of 192 sites, in which the faults lie 29 Å apart and the guest 15.1 Å from its images. The learned potential PET-MAD, which knows no charge, relaxed 20 starts, with the guest or its neighbours pushed off each site. r²SCAN relaxed every atom, from each ideal site, shaken and without symmetry. It took the PAW files Sb_GW, Al and Ca_sv, and our own optimiser moved the atoms. Any Bader charges are critic2's, on VASP's grid, and any moments are within the PAW spheres. The plane waves had a cutoff of 350 eV, with Gaussian smearing of 0.01 eV, and energies are taken to zero width. The k-mesh was 2×2×1, shifted off Γ. Each final structure was run with and without spin, unless it had closed shells and a gap of over 0.4 eV, and the lower state kept. HSE06 and PBEsol repeated the main sites as single points on r²SCAN's structures, at 350 and 350 eV. The structures were scaled by 0.998 for PBEsol, which brings the pure host to that functional's own volume. HSE06 began from r²SCAN's spin, at the one k-point (¼, ¼, ¼) and with a coarser grid for the orbitals, and its energies add r²SCAN's change from those to its own mesh and grid. There is no spin–orbit coupling, and no vibration or temperature. Neighbours are listed out to 3.26 Å, or to 1.22 times the nearest one's distance if that is more. The clean fault's and the perfect crystal's values are from smaller cells, with their own meshes and cutoffs. VASP's warning BRMIX is harmless where it comes from starting a charged cell with neutral atoms' densities.", "known_errors": "No segregation energy has been checked against a measurement. Wider or longer cells moved ten guests' energies by 0.003 eV (3%) on average, and at most by 0.019. A search with about three times the starts, and harder shakes, changed one of 32 cases drawn at random by over 0.01 eV: an interstitial H, by 0.08. None of those guests had a lone pair. Any checks and tests that are quoted were made in another program, our DFT code, on like cells. On 33 cases in semiconductors, the two programs' segregation energies differed on average by 0.005 eV (2%) in r²SCAN and 0.004 (2%) in HSE06, and at most by 0.04 of 1.5 eV.", "segregation_energy_on_the_site_nearest_the_fault's_middle_eV": {"r2SCAN": -0.129, "HSE06": -0.118, "PBEsol": -0.112}, "agreement": "The methods agree on the sign. They span 0.017, or 14% of their mean size.", "sites": [{"height_ang": 0.45, "segregation_energy_eV": {"r2SCAN": -0.129, "HSE06": -0.118, "PBEsol": -0.112}, "r2SCAN": {"without_the_guest": {"stacking": "hexagonal", "neighbours_ang": "3 Sb at 2.679, 1 Sb at 2.688"}, "neighbours_ang": "3 Sb at 2.973, 1 Sb at 2.992", "move_off_the_site_ang": 0.08, "bader_charge_e": 1.4, "gap_on_a_mesh_that_misses_the_band_edges_eV": 1.49}}, {"height_ang": -3.14, "segregation_energy_eV": {"r2SCAN": -0.041, "HSE06": -0.043, "PBEsol": -0.042}, "r2SCAN": {"without_the_guest": {"stacking": "hexagonal", "neighbours_ang": "3 Sb at 2.678, 1 Sb at 2.688"}, "neighbours_ang": "4 Sb at 2.962", "move_off_the_site_ang": 0.02, "bader_charge_e": 1.4, "gap_on_a_mesh_that_misses_the_band_edges_eV": 1.5}}, {"height_ang": 4.03, "segregation_energy_eV": {"r2SCAN": -0.081}, "r2SCAN": {"without_the_guest": {"stacking": "cubic", "neighbours_ang": "4 Sb at 2.676"}, "neighbours_ang": "3 Sb at 2.969, 1 Sb at 2.992", "move_off_the_site_ang": 0.11, "bader_charge_e": 1.4, "gap_on_a_mesh_that_misses_the_band_edges_eV": 1.48}}, {"height_ang": 11.17, "segregation_energy_eV": {"r2SCAN": 0.005}, "r2SCAN": {"without_the_guest": {"stacking": "cubic", "neighbours_ang": "4 Sb at 2.676"}, "neighbours_ang": "4 Sb at 2.962", "move_off_the_site_ang": 0.04, "bader_charge_e": 1.4, "gap_on_a_mesh_that_misses_the_band_edges_eV": 1.49}}, {"height_ang": -13.85, "role": "the reference", "stands_at_eV": 0.0, "r2SCAN": {"without_the_guest": {"stacking": "cubic", "neighbours_ang": "4 Sb at 2.676"}, "neighbours_ang": "4 Sb at 2.962", "move_off_the_site_ang": 0.04, "bader_charge_e": 1.4, "gap_on_a_mesh_that_misses_the_band_edges_eV": 1.49}}], "clean_fault_r2SCAN": {"energy_mJ_per_m2": 29.4, "expansion_along_the_normal_ang": 0.032, "volume_for_each_site_ang3": 29.55}, "perfect_crystal_r2SCAN": {"space_group": "F-43m (216)", "unstrained_cell_to_which_the_indices_refer": {"a_ang": 6.181, "b_ang": 6.181, "c_ang": 6.181, "alpha": 90.0, "beta": 90.0, "gamma": 90.0}, "bulk_modulus_at_fixed_shape_and_sites_GPa": 56, "unstrained_gap_on_its_own_denser_mesh_eV": 1.49}, "structures_r2SCAN": {"about": "The atoms are those nearest the guest, in Å from it, with z along the fault's normal.", "cell_ang": [[13.112, -7.57, 0.0], [0.0, 15.14, 0.0], [0.0, 0.0, 28.58]], "at_a_height_of_0.45_ang": ["Ca 0.000 0.000 0.000", "Sb -0.002 2.826 -0.925", "Sb 2.445 -1.418 -0.923", "Sb -2.447 -1.416 -0.922", "Sb -0.002 -0.005 2.992", "Sb -0.001 -0.004 -4.349", "Al -0.001 2.578 -3.539", "Al 2.235 -1.295 -3.537", "Al -2.237 -1.295 -3.537", "Al 2.193 3.854 0.067", "Al -2.197 3.853 0.067", "Al 4.436 -0.033 0.067", "Al -4.439 -0.034 0.067", "Al 2.241 -3.834 0.068", "Al -2.245 -3.833 0.067", "Al -0.002 2.521 3.720", "Al 2.186 -1.267 3.720", "Al -2.189 -1.267 3.719"], "at_the_reference": ["Ca 0.000 0.000 0.000", "Sb 2.401 1.389 -1.035", "Sb -0.004 -2.775 -1.034", "Sb -2.404 1.387 -1.033", "Sb -0.004 0.001 2.963", "Al 2.198 -1.270 3.603", "Al -0.004 2.544 3.603", "Al -2.206 -1.270 3.603", "Al 4.421 0.030 -0.063", "Al 2.183 -3.846 -0.062", "Al 2.234 3.818 -0.062", "Al -2.191 -3.845 -0.062", "Al -2.241 3.817 -0.062", "Al -4.427 0.031 -0.062", "Al 2.235 1.292 -3.649", "Al -0.003 -2.584 -3.648", "Al -2.241 1.292 -3.648"]}, "run_times": ["r²SCAN relaxation of the perfect crystal, in VASP (2 atoms): 139 s on 16 vCPUs (AMD EPYC).", "r²SCAN relaxation of a fault, with single points of it and of the perfect crystal, in VASP, 2 runs (16 to 28 atoms): 606 to 911 s each on 32 vCPUs (AMD EPYC, Intel Xeon).", "a search of a guest's sites and forms on the learned potential PET-MAD (192 atoms): 176 s on 16 vCPUs (AMD EPYC).", "r²SCAN runs of the wide cell without a guest, in VASP, 2 runs (192 atoms): 1,093 to 4,555 s each on 32 vCPUs (AMD EPYC).", "r²SCAN relaxation and single point of a guest at one site, in VASP, 5 runs (192 atoms): 2,076 to 4,444 s each on 32 vCPUs (AMD EPYC, Intel Xeon).", "HSE06 single points on r²SCAN's structures, in VASP, 3 runs (192 atoms): 2,710 to 3,632 s each on 32 vCPUs (AMD EPYC).", "PBEsol search for the perfect crystal's volume, in VASP (2 atoms): 26 s on 16 vCPUs (AMD EPYC).", "PBEsol single points on r²SCAN's structures, in VASP, 3 runs (192 atoms): 281 to 436 s each on 32 vCPUs (AMD EPYC, Intel Xeon)."]}